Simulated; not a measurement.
{"property": "hyperfine couplings of a paramagnetic defect, as ESR and ENDOR would see them", "host": "monoclinic HfO₂", "formula": "HfO2", "defect": "Re on a site of Hf", "symbol": "Re_Hf", "charge": -1, "spin_S": "1", "method": "HSE06 in the plane-wave PAW program VASP 6.6.1 (a patched build), in a supercell at a fixed spin. The starting structure and the spin came from an earlier search over sites, shapes and spins, in r²SCAN and HSE06 in our DFT code.", "no_result": "Its calculation didn't finish. So it has no couplings here, which says nothing of the real defect's.", "run_times": ["an HSE06 relaxation and hyperfine couplings in VASP, with no result as it passed its time limit: 60,004 s on 16 vCPUs (AMD EPYC).", "a rough start in PBEsol or PBEsol+U and an HSE06 relaxation of the other state, in VASP (144 atoms): 57,328 s on 16 vCPUs (AMD EPYC)."]}